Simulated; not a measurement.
{"series": "Thermal ALD on tetragonal MoSi₂(110) with SiH3N(CH3)2", "what_changes": "the metal's precursor", "about": "These values are gathered from the members' own records, and the series may have further members that aren't given here. A pair of members is compared in the methods that have both. The methods disagree on it if two put it in opposite orders, each by more than any stated margin, and it's otherwise too close to tell if one is within that margin. Signs are counted likewise. A percentage is null where the mean size is within the margin. Agreement between methods doesn't show that they're right.", "quantities": [{"quantity": "the lowest temperature at which the film grows, limited or not, in K", "methods_and_checks": ["Our own mean-field simulations of thermal ALD on one face of the film, every 25 °C from 50 to 650 °C, with rate constants from plane-wave DFT: rev-vdW-DF2's structures and vibrations, and each functional's single points. The model has only the film's own surface and buries free carbon only where a quantity says so, so it can miss the decomposition that ends a real window. It assumes that by-products never return, so that an uphill cycle can run, that a dose of Si or B limits itself, and that just one layer of a compound film can react in a cycle, and mixes freely. It also assumes that H and a co-reactant's own species don't crowd the precursor's, though in DFT's layers they do. Many windows rest on that, so a note gives rev-vdW-DF2's value with shared crowding where it differs. Each cycle has its own list of steps, whose choice can change a carbon-bearing precursor's growth hundreds of times, and decide whether there is any. A full layer can jam, since a step's products need their whole size in it, which can give a false lack of growth. Growth can be very sensitive to those sizes: making one residue 7% smaller cut one cycle's a hundredfold, and giving fragments that differ only in H their own sizes, in place of one, moved some onsets by over 200 K, in several functionals alike. Growth counts as the film's where it's near its composition, the precursor doesn't go on depositing with its residues, and no one foreign solid stays favoured, with over one atom a nm² of its foreign elements on the face, through all the doses (in unlimited growth, the precursor's) of the last cycle, or of most of the last ones where they swing. One usually is after some dose, so a real film may be impure. Growth doesn't count as self-limited where a longer dose of the precursor, or of a co-reactant with Al or Zn, was found to raise the deposit steeply, to several layers. All four functionals put every checked deposition from a halide, a carbonyl or RuO4 too far uphill, by about half of its enthalpy's mean size, so a lack of growth, or etching, may be false even where they agree. This model missed our pass mark against published processes (70% of each outcome right, and temperatures within 50 K, better than guessing their median and 75% in order). So did an earlier version, whose cases guided its changes. It ran at its own doses, on flat faces, and is fitted to no case, but wasn't built blind to any. Growth counted, self-limited or not, at any temperature that the paper tried, unless one foreign solid stayed favoured. The figures are rev-vdW-DF2's. Its new cases are too few for a pass. Of 6 processes that grew the metal, it grew it in 3, but all of those are just old cases with one more dose. In 6 that grew an oxide or a nitride, it grew no metal, but nothing else either. For 7 precursors, its temperatures of decomposition were a mean 219 K from the published ones (42% of the absolute temperature; +162 K with its sign), or 120 K (23%; +40 K) if their carbon can become graphite, against 85 K for guessing their median. Many of the published ones are only upper bounds, and one is disputed. On the old cases, which are no test of the changes, it grew the metal in 19 of the 24 that did (RPBE in 4, and rev-vdW-DF2 in 2 if every adsorbate crowds every other), and wrongly in 3 of the 11 that didn't. It was off by 78 K (16%; +58 K) in 18 lowest reported temperatures of growth, against 47 K for guessing, and by 267 K (50%; +255 K) in 8 of decomposition, or 126 K (24%; +37 K) with graphite, against 86 K. Temperatures outside 50 to 650 °C count as those ends, and without graphite 9 of the 15 precursors didn't decompose below 650 °C. Most of the processes that grew the metal burn the ligands of Ru, Rh or Ir, and none confirms the model's growth from a chloride, or of a silicide or an aluminide. The model also missed our pass mark on published processes for Co, Cu, Ni, Pt, W and four nitrides, with no silicide or aluminide among them. They were listed beforehand, but the model was then changed after runs on closely related cycles, and a few weren't calculated. In rev-vdW-DF2 it grew the metal in 13 of 15 that did (7 if every adsorbate crowds every other, and 4 in RPBE), though two of those were only a Cu precursor's own decomposition. The count stayed at 13 until more of nitrogen's steps were added, which made it 14, but that came after these results had been seen, so the gain is no test. It grew the metal in just 2 of 12 more that had been set aside as poorer tests. It grew a conducting nitride in 2 of 10 that did, and only from 450 °C. Of 28 that gave an oxide, another nitride or nothing, it wrongly grew the conductor in 11 (4 with that crowding), and nothing in 14. With O₂ or O₃ as the only co-reactant, all 12 processes of Co, Cu, Ni and W really gave oxides, but it gave the metal in 7. It was off by a mean 122 K (23% of the absolute temperature; +89 K with its sign) in 11 lowest reported temperatures of growth, most of all on the nitrides, against 79 K for guessing their median. In 11 temperatures of decomposition, many only bounds and none on Cu or Ni, it was off by 264 K (51%; +264 K), or 135 K (26%; +84 K) with graphite, against 66 K. Those figures count as 650 °C the 2 that didn't grow below that, and the 7 that didn't decompose (1 with graphite)."], "members": [{"member": "Mo((CH3)3CN)2(N(CH3)2)2", "note": "None up to 923 K in rev-vdW-DF2, r²SCAN+rVV10, optB88-vdW and RPBE. Any metal from the precursor by itself grows at this compound face's rates, though it would soon cover the face, so such growth may be false. The precursor's carbon has no sink in the model's main runs, so any that stays shuts the face, and limits the growth by assumption. A lack of deposition by the precursor alone, or a window's upper end, is therefore no sign that it's stable. In the other limit, if its carbon can also become graphite with no barrier, which may be too easy, the precursor alone first goes on depositing at 400 °C in rev-vdW-DF2. Near or below the simulated amounts of N*, DFT's layers rebuild the face or react, so their saturation is unsure, and a real face may go on reacting."}, {"member": "Mo(C6H6)2", "note": "None up to 923 K in rev-vdW-DF2, r²SCAN+rVV10, optB88-vdW and RPBE. The precursor's carbon has no sink in the model's main runs, so any that stays shuts the face, and limits the growth by assumption. A lack of deposition by the precursor alone, or a window's upper end, is therefore no sign that it's stable. In the other limit, if its carbon can also become graphite with no barrier, which may be too easy, the precursor alone first goes on depositing at 475 °C in rev-vdW-DF2."}, {"member": "Mo(CO)6", "note": "None up to 923 K in rev-vdW-DF2, r²SCAN+rVV10, optB88-vdW and RPBE. Any metal from the precursor by itself grows at this compound face's rates, though it would soon cover the face, so such growth may be false. The precursor's carbon has no sink in the model's main runs, so any that stays shuts the face, and limits the growth by assumption. A lack of deposition by the precursor alone, or a window's upper end, is therefore no sign that it's stable. In the other limit, if its carbon can also become graphite with no barrier, which may be too easy, the precursor alone first goes on depositing at 225 °C in rev-vdW-DF2."}, {"member": "Mo(N(CH3)2)4", "note": "None up to 923 K in rev-vdW-DF2, r²SCAN+rVV10, optB88-vdW and RPBE. The cycles already deposit from 498 K in rev-vdW-DF2 (solid C), 523 K in r²SCAN+rVV10 (solid C) and 473 K in optB88-vdW (solid C), and only the favouring of that solid keeps this from counting. How much of it would form wasn't calculated. Any metal from the precursor by itself grows at this compound face's rates, though it would soon cover the face, so such growth may be false. The precursor's carbon has no sink in the model's main runs, so any that stays shuts the face, and limits the growth by assumption. A lack of deposition by the precursor alone, or a window's upper end, is therefore no sign that it's stable. In the other limit, if its carbon can also become graphite with no barrier, which may be too easy, the precursor alone first goes on depositing at 225 °C in rev-vdW-DF2. Growth counts as self-limited at 375 °C in r²SCAN+rVV10, though it's unlimited at a lower temperature. Only thresholds tell the two apart, so it may still rise in step with the dose."}, {"member": "Mo(PF3)6", "note": "None up to 923 K in rev-vdW-DF2, r²SCAN+rVV10, optB88-vdW and RPBE."}, {"member": "MoBr4", "note": "With shared crowding, none. The cycles already deposit from 423 K in rev-vdW-DF2 (solid C) and 423 K in optB88-vdW (solid C), and only the favouring of that solid keeps this from counting. How much of it would form wasn't calculated. Any metal from the precursor by itself grows at this compound face's rates, though it would soon cover the face, so such growth may be false. MoBr3 leaves as fast as its vapour pressure in the model allows at 350 to 400 °C in rev-vdW-DF2; 400 to 500 °C in r²SCAN+rVV10; 375 to 450 °C in optB88-vdW. That rate is an upper bound, and the pressure can be several powers of ten off, so any etching, onset or end of growth there is unsure. In rev-vdW-DF2 at 375 to 400 °C a dose converts or removes nearly all of the main solid in the one layer within reach, so with a deeper reach it might go on.", "rev-vdW-DF2": 498.0, "r²SCAN+rVV10": 573.0, "optB88-vdW": 448.0, "RPBE": 448.0}, {"member": "MoCl4", "note": "With shared crowding, none. MoCl3 leaves as fast as its vapour pressure in the model allows at 350 to 375 °C in rev-vdW-DF2; 350 to 450 °C in r²SCAN+rVV10; 375 °C in optB88-vdW. That rate is an upper bound, and the pressure can be several powers of ten off, so any etching, onset or end of growth there is unsure. In rev-vdW-DF2 at 300 to 400 °C a dose converts or removes nearly all of the main solid in the one layer within reach, so with a deeper reach it might go on.", "rev-vdW-DF2": 423.0, "r²SCAN+rVV10": 523.0, "optB88-vdW": 423.0, "RPBE": 423.0}, {"member": "MoCl5", "note": "None up to 923 K in rev-vdW-DF2, r²SCAN+rVV10, optB88-vdW and RPBE. With shared crowding, 573 K. The cycles already deposit from 673 K in rev-vdW-DF2 (solid C), 773 K in r²SCAN+rVV10 (solid C) and 698 K in optB88-vdW (solid C), and only the favouring of that solid keeps this from counting. How much of it would form wasn't calculated. MoCl4 leaves as fast as its vapour pressure in the model allows at 75 °C in optB88-vdW. That rate is an upper bound, and the pressure can be several powers of ten off, so any etching, onset or end of growth there is unsure. Up to 400 °C the film is etched as MoCl4 in only some functionals (375 to 400 °C in RPBE), so that may be their error."}, {"member": "MoF5", "note": "None up to 923 K in rev-vdW-DF2, r²SCAN+rVV10, optB88-vdW and RPBE. The cycles already deposit from 548 K in rev-vdW-DF2 (solid C), 548 K in r²SCAN+rVV10 (solid C), 498 K in optB88-vdW (solid C) and 573 K in RPBE (solid C), and only the favouring of that solid keeps this from counting. How much of it would form wasn't calculated. Any metal from the precursor by itself grows at this compound face's rates, though it would soon cover the face, so such growth may be false. That rate is an upper bound, and the pressure can be several powers of ten off, so any etching, onset or end of growth there is unsure. In rev-vdW-DF2 at 175 to 400 °C a dose converts or removes nearly all of the main solid in the one layer within reach, so with a deeper reach it might go on."}, {"member": "MoF6", "note": "None up to 923 K in rev-vdW-DF2, r²SCAN+rVV10, optB88-vdW and RPBE. The cycles already deposit from 473 K in rev-vdW-DF2 (solid C), 573 K in r²SCAN+rVV10 (solid C), 498 K in optB88-vdW (solid C) and 398 K in RPBE (solid C), and only the favouring of that solid keeps this from counting. How much of it would form wasn't calculated. That rate is an upper bound, and the pressure can be several powers of ten off, so any etching, onset or end of growth there is unsure. At 175 °C in RPBE the cycles don't settle, but swing, and their mean is given. Such swings need the model's uniform layer, and may not be real. In rev-vdW-DF2 at 200 to 400 °C a dose converts or removes nearly all of the main solid in the one layer within reach, so with a deeper reach it might go on. Near or below the simulated amounts of F*, DFT's layers rebuild the face or react, so their saturation is unsure, and a real face may go on reacting."}, {"member": "MoH2Cp2", "note": "None up to 923 K in rev-vdW-DF2, r²SCAN+rVV10, optB88-vdW and RPBE. As the precursor lands, a ligand already lets go of much of its hold on the metal, so its binding includes that, and its first barriers aren't those of the whole molecule. Whether a search finds such a form is partly chance, and can make similar precursors' binding differ by over 2 eV. The precursor's carbon has no sink in the model's main runs, so any that stays shuts the face, and limits the growth by assumption. A lack of deposition by the precursor alone, or a window's upper end, is therefore no sign that it's stable. In the other limit, if its carbon can also become graphite with no barrier, which may be too easy, the precursor alone first goes on depositing at 575 °C in rev-vdW-DF2."}, {"member": "MoI4", "note": "With shared crowding, 698 K. Any metal from the precursor by itself grows at this compound face's rates, though it would soon cover the face, so such growth may be false. MoI3 leaves as fast as its vapour pressure in the model allows at 400 to 500 °C in rev-vdW-DF2; 425 to 575 °C in r²SCAN+rVV10; 425 to 525 °C in optB88-vdW. That rate is an upper bound, and the pressure can be several powers of ten off, so any etching, onset or end of growth there is unsure. In rev-vdW-DF2 MoI4's dose is over 10,000 times its vapour pressure at 50 to 75 °C, so it would probably just condense there. The model doesn't let it, so any growth there may be false.", "rev-vdW-DF2": 598.0, "r²SCAN+rVV10": 673.0, "optB88-vdW": 573.0, "RPBE": 523.0}, {"member": "MoO2Br2", "note": "None up to 923 K in rev-vdW-DF2, r²SCAN+rVV10 and optB88-vdW. The cycles already deposit from 898 K in rev-vdW-DF2 (solid SiO2), 898 K in optB88-vdW (solid SiO2) and 723 K in RPBE (solid SiO2), and only the favouring of that solid keeps this from counting. How much of it would form wasn't calculated. MoO2Br or SiO leaves as fast as its vapour pressure in the model allows at 550 to 650 °C in rev-vdW-DF2; 500 and 550 to 650 °C in optB88-vdW; 425 to 550 °C in RPBE. That rate is an upper bound, and the pressure can be several powers of ten off, so any etching, onset or end of growth there is unsure.", "RPBE": 773.0}, {"member": "MoO2Cl2", "note": "None up to 923 K in rev-vdW-DF2, r²SCAN+rVV10 and optB88-vdW. The cycles already deposit from 898 K in rev-vdW-DF2 (solid SiO2), 873 K in optB88-vdW (solid SiO2) and 723 K in RPBE (solid SiO2), and only the favouring of that solid keeps this from counting. How much of it would form wasn't calculated. SiO leaves as fast as its vapour pressure in the model allows at 550 to 650 °C in rev-vdW-DF2; 550 to 650 °C in optB88-vdW; 425 to 550 °C in RPBE. That rate is an upper bound, and the pressure can be several powers of ten off, so any etching, onset or end of growth there is unsure. At 375 °C in RPBE the cycles don't settle, but swing, and their mean is given. Such swings need the model's uniform layer, and may not be real.", "RPBE": 773.0}, {"member": "MoOCl4", "note": "None up to 923 K in r²SCAN+rVV10 and RPBE. With shared crowding, none. The cycles already deposit from 673 K in optB88-vdW (solid MoO2), and only the favouring of that solid keeps this from counting. How much of it would form wasn't calculated. At 400 °C rev-vdW-DF2 favours solid MoO2 after MoOCl4, by 0.55 eV an atom; and SiO2 after SiH3N(CH3)2, by 1.14 eV an atom. The model keeps such atoms on top, for another dose to remove, so a real film may be less pure, or that solid. MoOCl3 or SiO leaves as fast as its vapour pressure in the model allows at 550 to 650 °C in rev-vdW-DF2; 50 and 550 to 650 °C in optB88-vdW; 425 to 525 °C in RPBE. That rate is an upper bound, and the pressure can be several powers of ten off, so any etching, onset or end of growth there is unsure. At 350 °C in rev-vdW-DF2; 400 °C in optB88-vdW the cycles don't settle, but swing, and their mean is given. Such swings need the model's uniform layer, and may not be real. Up to 400 °C the film is etched as MoOCl3 in only some functionals (325 to 400 °C in RPBE), so that may be their error. In rev-vdW-DF2 at 350 to 400 °C a dose converts or removes nearly all of the main solid in the one layer within reach, so with a deeper reach it might go on.", "rev-vdW-DF2": 648.0, "optB88-vdW": 698.0}], "agreement": {"all methods but RPBE": {"on_each_member's_sign": {"agree": 4, "disagree": 0}, "on_each_pair's_order": {"agree": 5, "disagree": 0, "too_close_to_tell": 1}}, "all methods": {"on_each_member's_sign": {"agree": 4, "disagree": 0}, "on_each_pair's_order": {"agree": 5, "disagree": 0, "too_close_to_tell": 1}}, "optB88-vdW against rev-vdW-DF2": {"on_each_member's_sign": {"agree": 4, "disagree": 0}, "on_each_pair's_order": {"agree": 5, "disagree": 0, "too_close_to_tell": 1}, "mean_difference": -6.25, "mean_absolute_difference_as_percent_of_the_mean_size": 5.8, "mean_absolute_difference_in_changes_between_members_as_percent_of_their_mean_size": 41.9}, "r²SCAN+rVV10 against rev-vdW-DF2": {"on_each_member's_sign": {"agree": 3, "disagree": 0}, "on_each_pair's_order": {"agree": 3, "disagree": 0}, "mean_difference": 83.3, "mean_absolute_difference_as_percent_of_the_mean_size": 16.5, "mean_absolute_difference_in_changes_between_members_as_percent_of_their_mean_size": 14.3}, "RPBE against rev-vdW-DF2": {"on_each_member's_sign": {"agree": 3, "disagree": 0}, "on_each_pair's_order": {"agree": 2, "disagree": 0, "too_close_to_tell": 1}, "mean_difference": -41.7, "mean_absolute_difference_as_percent_of_the_mean_size": 8.2, "mean_absolute_difference_in_changes_between_members_as_percent_of_their_mean_size": 42.9}}}, {"quantity": "the lowest temperature at which the precursor by itself goes on depositing its metal, or a carbide, nitride, oxide or phosphide of it, in K", "methods_and_checks": ["Our own mean-field simulations of thermal ALD on one face of the film, every 25 °C from 50 to 650 °C, with rate constants from plane-wave DFT: rev-vdW-DF2's structures and vibrations, and each functional's single points. The model has only the film's own surface and buries free carbon only where a quantity says so, so it can miss the decomposition that ends a real window. It assumes that by-products never return, so that an uphill cycle can run, that a dose of Si or B limits itself, and that just one layer of a compound film can react in a cycle, and mixes freely. It also assumes that H and a co-reactant's own species don't crowd the precursor's, though in DFT's layers they do. Many windows rest on that, so a note gives rev-vdW-DF2's value with shared crowding where it differs. Each cycle has its own list of steps, whose choice can change a carbon-bearing precursor's growth hundreds of times, and decide whether there is any. A full layer can jam, since a step's products need their whole size in it, which can give a false lack of growth. Growth can be very sensitive to those sizes: making one residue 7% smaller cut one cycle's a hundredfold, and giving fragments that differ only in H their own sizes, in place of one, moved some onsets by over 200 K, in several functionals alike. Growth counts as the film's where it's near its composition, the precursor doesn't go on depositing with its residues, and no one foreign solid stays favoured, with over one atom a nm² of its foreign elements on the face, through all the doses (in unlimited growth, the precursor's) of the last cycle, or of most of the last ones where they swing. One usually is after some dose, so a real film may be impure. Growth doesn't count as self-limited where a longer dose of the precursor, or of a co-reactant with Al or Zn, was found to raise the deposit steeply, to several layers. All four functionals put every checked deposition from a halide, a carbonyl or RuO4 too far uphill, by about half of its enthalpy's mean size, so a lack of growth, or etching, may be false even where they agree. This model missed our pass mark against published processes (70% of each outcome right, and temperatures within 50 K, better than guessing their median and 75% in order). So did an earlier version, whose cases guided its changes. It ran at its own doses, on flat faces, and is fitted to no case, but wasn't built blind to any. Growth counted, self-limited or not, at any temperature that the paper tried, unless one foreign solid stayed favoured. The figures are rev-vdW-DF2's. Its new cases are too few for a pass. Of 6 processes that grew the metal, it grew it in 3, but all of those are just old cases with one more dose. In 6 that grew an oxide or a nitride, it grew no metal, but nothing else either. For 7 precursors, its temperatures of decomposition were a mean 219 K from the published ones (42% of the absolute temperature; +162 K with its sign), or 120 K (23%; +40 K) if their carbon can become graphite, against 85 K for guessing their median. Many of the published ones are only upper bounds, and one is disputed. On the old cases, which are no test of the changes, it grew the metal in 19 of the 24 that did (RPBE in 4, and rev-vdW-DF2 in 2 if every adsorbate crowds every other), and wrongly in 3 of the 11 that didn't. It was off by 78 K (16%; +58 K) in 18 lowest reported temperatures of growth, against 47 K for guessing, and by 267 K (50%; +255 K) in 8 of decomposition, or 126 K (24%; +37 K) with graphite, against 86 K. Temperatures outside 50 to 650 °C count as those ends, and without graphite 9 of the 15 precursors didn't decompose below 650 °C. Most of the processes that grew the metal burn the ligands of Ru, Rh or Ir, and none confirms the model's growth from a chloride, or of a silicide or an aluminide. The model also missed our pass mark on published processes for Co, Cu, Ni, Pt, W and four nitrides, with no silicide or aluminide among them. They were listed beforehand, but the model was then changed after runs on closely related cycles, and a few weren't calculated. In rev-vdW-DF2 it grew the metal in 13 of 15 that did (7 if every adsorbate crowds every other, and 4 in RPBE), though two of those were only a Cu precursor's own decomposition. The count stayed at 13 until more of nitrogen's steps were added, which made it 14, but that came after these results had been seen, so the gain is no test. It grew the metal in just 2 of 12 more that had been set aside as poorer tests. It grew a conducting nitride in 2 of 10 that did, and only from 450 °C. Of 28 that gave an oxide, another nitride or nothing, it wrongly grew the conductor in 11 (4 with that crowding), and nothing in 14. With O₂ or O₃ as the only co-reactant, all 12 processes of Co, Cu, Ni and W really gave oxides, but it gave the metal in 7. It was off by a mean 122 K (23% of the absolute temperature; +89 K with its sign) in 11 lowest reported temperatures of growth, most of all on the nitrides, against 79 K for guessing their median. In 11 temperatures of decomposition, many only bounds and none on Cu or Ni, it was off by 264 K (51%; +264 K), or 135 K (26%; +84 K) with graphite, against 66 K. Those figures count as 650 °C the 2 that didn't grow below that, and the 7 that didn't decompose (1 with graphite)."], "members": [{"member": "Mo((CH3)3CN)2(N(CH3)2)2", "note": "No temperature can be given in rev-vdW-DF2, r²SCAN+rVV10 and RPBE. With shared crowding, 923 K. Any metal from the precursor by itself grows at this compound face's rates, though it would soon cover the face, so such growth may be false. The precursor's carbon has no sink in the model's main runs, so any that stays shuts the face, and limits the growth by assumption. A lack of deposition by the precursor alone, or a window's upper end, is therefore no sign that it's stable. In the other limit, if its carbon can also become graphite with no barrier, which may be too easy, the precursor alone first goes on depositing at 400 °C in rev-vdW-DF2. Near or below the simulated amounts of N*, DFT's layers rebuild the face or react, so their saturation is unsure, and a real face may go on reacting.", "optB88-vdW": 898.0}, {"member": "Mo(C6H6)2", "note": "No temperature can be given in rev-vdW-DF2, r²SCAN+rVV10, optB88-vdW and RPBE. The precursor's carbon has no sink in the model's main runs, so any that stays shuts the face, and limits the growth by assumption. A lack of deposition by the precursor alone, or a window's upper end, is therefore no sign that it's stable. In the other limit, if its carbon can also become graphite with no barrier, which may be too easy, the precursor alone first goes on depositing at 475 °C in rev-vdW-DF2."}, {"member": "Mo(CO)6", "note": "No temperature can be given in RPBE. Any metal from the precursor by itself grows at this compound face's rates, though it would soon cover the face, so such growth may be false. The precursor's carbon has no sink in the model's main runs, so any that stays shuts the face, and limits the growth by assumption. A lack of deposition by the precursor alone, or a window's upper end, is therefore no sign that it's stable. In the other limit, if its carbon can also become graphite with no barrier, which may be too easy, the precursor alone first goes on depositing at 225 °C in rev-vdW-DF2.", "rev-vdW-DF2": 498.0, "r²SCAN+rVV10": 523.0, "optB88-vdW": 498.0}, {"member": "Mo(N(CH3)2)4", "note": "No temperature can be given in RPBE. Any metal from the precursor by itself grows at this compound face's rates, though it would soon cover the face, so such growth may be false. The precursor's carbon has no sink in the model's main runs, so any that stays shuts the face, and limits the growth by assumption. A lack of deposition by the precursor alone, or a window's upper end, is therefore no sign that it's stable. In the other limit, if its carbon can also become graphite with no barrier, which may be too easy, the precursor alone first goes on depositing at 225 °C in rev-vdW-DF2.", "rev-vdW-DF2": 498.0, "r²SCAN+rVV10": 523.0, "optB88-vdW": 473.0}, {"member": "Mo(PF3)6", "note": "None up to 923 K in rev-vdW-DF2, r²SCAN+rVV10, optB88-vdW and RPBE."}, {"member": "MoBr4", "note": "None up to 923 K in r²SCAN+rVV10. Any metal from the precursor by itself grows at this compound face's rates, though it would soon cover the face, so such growth may be false. MoBr3 leaves as fast as its vapour pressure in the model allows at 400 °C in r²SCAN+rVV10. That rate is an upper bound, and the pressure can be several powers of ten off, so any etching, onset or end of growth there is unsure.", "rev-vdW-DF2": 798.0, "optB88-vdW": 798.0, "RPBE": 648.0}, {"member": "MoCl4", "note": "None up to 923 K in rev-vdW-DF2, r²SCAN+rVV10, optB88-vdW and RPBE."}, {"member": "MoCl5", "note": "None up to 923 K in rev-vdW-DF2, r²SCAN+rVV10, optB88-vdW and RPBE."}, {"member": "MoF5", "note": "None up to 923 K in r²SCAN+rVV10 and RPBE. Any metal from the precursor by itself grows at this compound face's rates, though it would soon cover the face, so such growth may be false. That rate is an upper bound, and the pressure can be several powers of ten off, so any etching, onset or end of growth there is unsure.", "rev-vdW-DF2": 698.0, "optB88-vdW": 698.0}, {"member": "MoF6", "note": "None up to 923 K in rev-vdW-DF2, r²SCAN+rVV10, optB88-vdW and RPBE. Near or below the simulated amounts of F*, DFT's layers rebuild the face or react, so their saturation is unsure, and a real face may go on reacting."}, {"member": "MoH2Cp2", "note": "No temperature can be given in rev-vdW-DF2, r²SCAN+rVV10, optB88-vdW and RPBE. As the precursor lands, a ligand already lets go of much of its hold on the metal, so its binding includes that, and its first barriers aren't those of the whole molecule. Whether a search finds such a form is partly chance, and can make similar precursors' binding differ by over 2 eV. The precursor's carbon has no sink in the model's main runs, so any that stays shuts the face, and limits the growth by assumption. A lack of deposition by the precursor alone, or a window's upper end, is therefore no sign that it's stable. In the other limit, if its carbon can also become graphite with no barrier, which may be too easy, the precursor alone first goes on depositing at 575 °C in rev-vdW-DF2."}, {"member": "MoI4", "note": "Any metal from the precursor by itself grows at this compound face's rates, though it would soon cover the face, so such growth may be false. MoI3 leaves as fast as its vapour pressure in the model allows at 400 to 475 °C in rev-vdW-DF2; 425 to 575 °C in r²SCAN+rVV10; 425 to 500 °C in optB88-vdW. That rate is an upper bound, and the pressure can be several powers of ten off, so any etching, onset or end of growth there is unsure. In rev-vdW-DF2 MoI4's dose is over 10,000 times its vapour pressure at 50 to 75 °C, so it would probably just condense there. The model doesn't let it, so any growth there may be false.", "rev-vdW-DF2": 648.0, "r²SCAN+rVV10": 748.0, "optB88-vdW": 648.0, "RPBE": 573.0}, {"member": "MoO2Br2", "note": "None up to 923 K in rev-vdW-DF2, r²SCAN+rVV10, optB88-vdW and RPBE. MoO2Br or SiO leaves as fast as its vapour pressure in the model allows at 550 to 575 °C in rev-vdW-DF2; 500 and 575 °C in optB88-vdW; 425 °C in RPBE. That rate is an upper bound, and the pressure can be several powers of ten off, so any etching, onset or end of growth there is unsure."}, {"member": "MoO2Cl2", "note": "None up to 923 K in rev-vdW-DF2, r²SCAN+rVV10, optB88-vdW and RPBE. SiO leaves as fast as its vapour pressure in the model allows at 550 °C in rev-vdW-DF2; 425 °C in RPBE. That rate is an upper bound, and the pressure can be several powers of ten off, so any etching, onset or end of growth there is unsure."}, {"member": "MoOCl4", "note": "None up to 923 K in rev-vdW-DF2, r²SCAN+rVV10, optB88-vdW and RPBE."}], "agreement": {"all methods but RPBE": {"on_each_member's_sign": {"agree": 5, "disagree": 0}, "on_each_pair's_order": {"agree": 9, "disagree": 0, "too_close_to_tell": 1}}, "all methods": {"on_each_member's_sign": {"agree": 5, "disagree": 0}, "on_each_pair's_order": {"agree": 9, "disagree": 0, "too_close_to_tell": 1}}, "rev-vdW-DF2 against optB88-vdW": {"on_each_member's_sign": {"agree": 5, "disagree": 0}, "on_each_pair's_order": {"agree": 9, "disagree": 0, "too_close_to_tell": 1}, "mean_difference": 5.0, "mean_absolute_difference_as_percent_of_the_mean_size": 0.8, "mean_absolute_difference_in_changes_between_members_as_percent_of_their_mean_size": 5.9}, "r²SCAN+rVV10 against optB88-vdW": {"on_each_member's_sign": {"agree": 3, "disagree": 0}, "on_each_pair's_order": {"agree": 2, "disagree": 0, "too_close_to_tell": 1}, "mean_difference": 58.3, "mean_absolute_difference_as_percent_of_the_mean_size": 10.8, "mean_absolute_difference_in_changes_between_members_as_percent_of_their_mean_size": 42.9}, "RPBE against optB88-vdW": {"on_each_member's_sign": {"agree": 2, "disagree": 0}, "on_each_pair's_order": {"agree": 1, "disagree": 0}, "mean_difference": -112.0, "mean_absolute_difference_as_percent_of_the_mean_size": 15.6}}}, {"quantity": "the lowest temperature at which one dose of the precursor by itself leaves a C atom a nm² in broken ligands, in K", "methods_and_checks": ["Our own mean-field simulations of thermal ALD on one face of the film, every 25 °C from 50 to 650 °C, with rate constants from plane-wave DFT: rev-vdW-DF2's structures and vibrations, and each functional's single points. The model has only the film's own surface and buries free carbon only where a quantity says so, so it can miss the decomposition that ends a real window. It assumes that by-products never return, so that an uphill cycle can run, that a dose of Si or B limits itself, and that just one layer of a compound film can react in a cycle, and mixes freely. It also assumes that H and a co-reactant's own species don't crowd the precursor's, though in DFT's layers they do. Many windows rest on that, so a note gives rev-vdW-DF2's value with shared crowding where it differs. Each cycle has its own list of steps, whose choice can change a carbon-bearing precursor's growth hundreds of times, and decide whether there is any. A full layer can jam, since a step's products need their whole size in it, which can give a false lack of growth. Growth can be very sensitive to those sizes: making one residue 7% smaller cut one cycle's a hundredfold, and giving fragments that differ only in H their own sizes, in place of one, moved some onsets by over 200 K, in several functionals alike. Growth counts as the film's where it's near its composition, the precursor doesn't go on depositing with its residues, and no one foreign solid stays favoured, with over one atom a nm² of its foreign elements on the face, through all the doses (in unlimited growth, the precursor's) of the last cycle, or of most of the last ones where they swing. One usually is after some dose, so a real film may be impure. Growth doesn't count as self-limited where a longer dose of the precursor, or of a co-reactant with Al or Zn, was found to raise the deposit steeply, to several layers. All four functionals put every checked deposition from a halide, a carbonyl or RuO4 too far uphill, by about half of its enthalpy's mean size, so a lack of growth, or etching, may be false even where they agree. This model missed our pass mark against published processes (70% of each outcome right, and temperatures within 50 K, better than guessing their median and 75% in order). So did an earlier version, whose cases guided its changes. It ran at its own doses, on flat faces, and is fitted to no case, but wasn't built blind to any. Growth counted, self-limited or not, at any temperature that the paper tried, unless one foreign solid stayed favoured. The figures are rev-vdW-DF2's. Its new cases are too few for a pass. Of 6 processes that grew the metal, it grew it in 3, but all of those are just old cases with one more dose. In 6 that grew an oxide or a nitride, it grew no metal, but nothing else either. For 7 precursors, its temperatures of decomposition were a mean 219 K from the published ones (42% of the absolute temperature; +162 K with its sign), or 120 K (23%; +40 K) if their carbon can become graphite, against 85 K for guessing their median. Many of the published ones are only upper bounds, and one is disputed. On the old cases, which are no test of the changes, it grew the metal in 19 of the 24 that did (RPBE in 4, and rev-vdW-DF2 in 2 if every adsorbate crowds every other), and wrongly in 3 of the 11 that didn't. It was off by 78 K (16%; +58 K) in 18 lowest reported temperatures of growth, against 47 K for guessing, and by 267 K (50%; +255 K) in 8 of decomposition, or 126 K (24%; +37 K) with graphite, against 86 K. Temperatures outside 50 to 650 °C count as those ends, and without graphite 9 of the 15 precursors didn't decompose below 650 °C. Most of the processes that grew the metal burn the ligands of Ru, Rh or Ir, and none confirms the model's growth from a chloride, or of a silicide or an aluminide. The model also missed our pass mark on published processes for Co, Cu, Ni, Pt, W and four nitrides, with no silicide or aluminide among them. They were listed beforehand, but the model was then changed after runs on closely related cycles, and a few weren't calculated. In rev-vdW-DF2 it grew the metal in 13 of 15 that did (7 if every adsorbate crowds every other, and 4 in RPBE), though two of those were only a Cu precursor's own decomposition. The count stayed at 13 until more of nitrogen's steps were added, which made it 14, but that came after these results had been seen, so the gain is no test. It grew the metal in just 2 of 12 more that had been set aside as poorer tests. It grew a conducting nitride in 2 of 10 that did, and only from 450 °C. Of 28 that gave an oxide, another nitride or nothing, it wrongly grew the conductor in 11 (4 with that crowding), and nothing in 14. With O₂ or O₃ as the only co-reactant, all 12 processes of Co, Cu, Ni and W really gave oxides, but it gave the metal in 7. It was off by a mean 122 K (23% of the absolute temperature; +89 K with its sign) in 11 lowest reported temperatures of growth, most of all on the nitrides, against 79 K for guessing their median. In 11 temperatures of decomposition, many only bounds and none on Cu or Ni, it was off by 264 K (51%; +264 K), or 135 K (26%; +84 K) with graphite, against 66 K. Those figures count as 650 °C the 2 that didn't grow below that, and the 7 that didn't decompose (1 with graphite)."], "members": [{"member": "Mo((CH3)3CN)2(N(CH3)2)2", "note": "None up to 923 K in RPBE. Perhaps lower in rev-vdW-DF2, r²SCAN+rVV10 and optB88-vdW. Any metal from the precursor by itself grows at this compound face's rates, though it would soon cover the face, so such growth may be false. The precursor's carbon has no sink in the model's main runs, so any that stays shuts the face, and limits the growth by assumption. A lack of deposition by the precursor alone, or a window's upper end, is therefore no sign that it's stable. In the other limit, if its carbon can also become graphite with no barrier, which may be too easy, the precursor alone first goes on depositing at 400 °C in rev-vdW-DF2. Near or below the simulated amounts of N*, DFT's layers rebuild the face or react, so their saturation is unsure, and a real face may go on reacting.", "rev-vdW-DF2": 323.0, "r²SCAN+rVV10": 323.0, "optB88-vdW": 323.0}, {"member": "Mo(C6H6)2", "note": "None up to 923 K in RPBE. Perhaps lower in rev-vdW-DF2, r²SCAN+rVV10 and optB88-vdW. The precursor's carbon has no sink in the model's main runs, so any that stays shuts the face, and limits the growth by assumption. A lack of deposition by the precursor alone, or a window's upper end, is therefore no sign that it's stable. In the other limit, if its carbon can also become graphite with no barrier, which may be too easy, the precursor alone first goes on depositing at 475 °C in rev-vdW-DF2.", "rev-vdW-DF2": 323.0, "r²SCAN+rVV10": 323.0, "optB88-vdW": 323.0}, {"member": "Mo(CO)6", "note": "None up to 923 K in RPBE. Any metal from the precursor by itself grows at this compound face's rates, though it would soon cover the face, so such growth may be false. The precursor's carbon has no sink in the model's main runs, so any that stays shuts the face, and limits the growth by assumption. A lack of deposition by the precursor alone, or a window's upper end, is therefore no sign that it's stable. In the other limit, if its carbon can also become graphite with no barrier, which may be too easy, the precursor alone first goes on depositing at 225 °C in rev-vdW-DF2.", "rev-vdW-DF2": 748.0, "r²SCAN+rVV10": 748.0, "optB88-vdW": 748.0}, {"member": "Mo(N(CH3)2)4", "note": "None up to 923 K in RPBE. Perhaps lower in rev-vdW-DF2, r²SCAN+rVV10 and optB88-vdW. Any metal from the precursor by itself grows at this compound face's rates, though it would soon cover the face, so such growth may be false. The precursor's carbon has no sink in the model's main runs, so any that stays shuts the face, and limits the growth by assumption. A lack of deposition by the precursor alone, or a window's upper end, is therefore no sign that it's stable. In the other limit, if its carbon can also become graphite with no barrier, which may be too easy, the precursor alone first goes on depositing at 225 °C in rev-vdW-DF2.", "rev-vdW-DF2": 323.0, "r²SCAN+rVV10": 323.0, "optB88-vdW": 323.0}, {"member": "MoH2Cp2", "note": "Perhaps lower in rev-vdW-DF2, r²SCAN+rVV10, optB88-vdW and RPBE. As the precursor lands, a ligand already lets go of much of its hold on the metal, so its binding includes that, and its first barriers aren't those of the whole molecule. Whether a search finds such a form is partly chance, and can make similar precursors' binding differ by over 2 eV. The precursor's carbon has no sink in the model's main runs, so any that stays shuts the face, and limits the growth by assumption. A lack of deposition by the precursor alone, or a window's upper end, is therefore no sign that it's stable. In the other limit, if its carbon can also become graphite with no barrier, which may be too easy, the precursor alone first goes on depositing at 575 °C in rev-vdW-DF2.", "rev-vdW-DF2": 323.0, "r²SCAN+rVV10": 323.0, "optB88-vdW": 323.0, "RPBE": 323.0}], "agreement": {"all methods but RPBE": {"on_each_member's_sign": {"agree": 5, "disagree": 0}, "on_each_pair's_order": {"agree": 4, "disagree": 0, "too_close_to_tell": 6}}, "all methods": {"on_each_member's_sign": {"agree": 5, "disagree": 0}, "on_each_pair's_order": {"agree": 4, "disagree": 0, "too_close_to_tell": 6}}, "r²SCAN+rVV10 against rev-vdW-DF2": {"on_each_member's_sign": {"agree": 5, "disagree": 0}, "on_each_pair's_order": {"agree": 4, "disagree": 0, "too_close_to_tell": 6}, "mean_difference": 0.0, "mean_absolute_difference_as_percent_of_the_mean_size": 0.0, "mean_absolute_difference_in_changes_between_members_as_percent_of_their_mean_size": 0.0}, "optB88-vdW against rev-vdW-DF2": {"on_each_member's_sign": {"agree": 5, "disagree": 0}, "on_each_pair's_order": {"agree": 4, "disagree": 0, "too_close_to_tell": 6}, "mean_difference": 0.0, "mean_absolute_difference_as_percent_of_the_mean_size": 0.0, "mean_absolute_difference_in_changes_between_members_as_percent_of_their_mean_size": 0.0}}}, {"quantity": "the lowest temperature at which the precursor by itself goes on depositing if its carbon can also become graphite with no barrier, in K", "methods_and_checks": ["Our own mean-field simulations of thermal ALD on one face of the film, every 25 °C from 50 to 650 °C, with rate constants from plane-wave DFT: rev-vdW-DF2's structures and vibrations, and each functional's single points. The model has only the film's own surface and buries free carbon only where a quantity says so, so it can miss the decomposition that ends a real window. It assumes that by-products never return, so that an uphill cycle can run, that a dose of Si or B limits itself, and that just one layer of a compound film can react in a cycle, and mixes freely. It also assumes that H and a co-reactant's own species don't crowd the precursor's, though in DFT's layers they do. Many windows rest on that, so a note gives rev-vdW-DF2's value with shared crowding where it differs. Each cycle has its own list of steps, whose choice can change a carbon-bearing precursor's growth hundreds of times, and decide whether there is any. A full layer can jam, since a step's products need their whole size in it, which can give a false lack of growth. Growth can be very sensitive to those sizes: making one residue 7% smaller cut one cycle's a hundredfold, and giving fragments that differ only in H their own sizes, in place of one, moved some onsets by over 200 K, in several functionals alike. Growth counts as the film's where it's near its composition, the precursor doesn't go on depositing with its residues, and no one foreign solid stays favoured, with over one atom a nm² of its foreign elements on the face, through all the doses (in unlimited growth, the precursor's) of the last cycle, or of most of the last ones where they swing. One usually is after some dose, so a real film may be impure. Growth doesn't count as self-limited where a longer dose of the precursor, or of a co-reactant with Al or Zn, was found to raise the deposit steeply, to several layers. All four functionals put every checked deposition from a halide, a carbonyl or RuO4 too far uphill, by about half of its enthalpy's mean size, so a lack of growth, or etching, may be false even where they agree. This model missed our pass mark against published processes (70% of each outcome right, and temperatures within 50 K, better than guessing their median and 75% in order). So did an earlier version, whose cases guided its changes. It ran at its own doses, on flat faces, and is fitted to no case, but wasn't built blind to any. Growth counted, self-limited or not, at any temperature that the paper tried, unless one foreign solid stayed favoured. The figures are rev-vdW-DF2's. Its new cases are too few for a pass. Of 6 processes that grew the metal, it grew it in 3, but all of those are just old cases with one more dose. In 6 that grew an oxide or a nitride, it grew no metal, but nothing else either. For 7 precursors, its temperatures of decomposition were a mean 219 K from the published ones (42% of the absolute temperature; +162 K with its sign), or 120 K (23%; +40 K) if their carbon can become graphite, against 85 K for guessing their median. Many of the published ones are only upper bounds, and one is disputed. On the old cases, which are no test of the changes, it grew the metal in 19 of the 24 that did (RPBE in 4, and rev-vdW-DF2 in 2 if every adsorbate crowds every other), and wrongly in 3 of the 11 that didn't. It was off by 78 K (16%; +58 K) in 18 lowest reported temperatures of growth, against 47 K for guessing, and by 267 K (50%; +255 K) in 8 of decomposition, or 126 K (24%; +37 K) with graphite, against 86 K. Temperatures outside 50 to 650 °C count as those ends, and without graphite 9 of the 15 precursors didn't decompose below 650 °C. Most of the processes that grew the metal burn the ligands of Ru, Rh or Ir, and none confirms the model's growth from a chloride, or of a silicide or an aluminide. The model also missed our pass mark on published processes for Co, Cu, Ni, Pt, W and four nitrides, with no silicide or aluminide among them. They were listed beforehand, but the model was then changed after runs on closely related cycles, and a few weren't calculated. In rev-vdW-DF2 it grew the metal in 13 of 15 that did (7 if every adsorbate crowds every other, and 4 in RPBE), though two of those were only a Cu precursor's own decomposition. The count stayed at 13 until more of nitrogen's steps were added, which made it 14, but that came after these results had been seen, so the gain is no test. It grew the metal in just 2 of 12 more that had been set aside as poorer tests. It grew a conducting nitride in 2 of 10 that did, and only from 450 °C. Of 28 that gave an oxide, another nitride or nothing, it wrongly grew the conductor in 11 (4 with that crowding), and nothing in 14. With O₂ or O₃ as the only co-reactant, all 12 processes of Co, Cu, Ni and W really gave oxides, but it gave the metal in 7. It was off by a mean 122 K (23% of the absolute temperature; +89 K with its sign) in 11 lowest reported temperatures of growth, most of all on the nitrides, against 79 K for guessing their median. In 11 temperatures of decomposition, many only bounds and none on Cu or Ni, it was off by 264 K (51%; +264 K), or 135 K (26%; +84 K) with graphite, against 66 K. Those figures count as 650 °C the 2 that didn't grow below that, and the 7 that didn't decompose (1 with graphite)."], "members": [{"member": "Mo((CH3)3CN)2(N(CH3)2)2", "note": "No temperature can be given in RPBE. Any metal from the precursor by itself grows at this compound face's rates, though it would soon cover the face, so such growth may be false. The precursor's carbon has no sink in the model's main runs, so any that stays shuts the face, and limits the growth by assumption. A lack of deposition by the precursor alone, or a window's upper end, is therefore no sign that it's stable. In the other limit, if its carbon can also become graphite with no barrier, which may be too easy, the precursor alone first goes on depositing at 400 °C in rev-vdW-DF2. Near or below the simulated amounts of N*, DFT's layers rebuild the face or react, so their saturation is unsure, and a real face may go on reacting.", "rev-vdW-DF2": 673.0, "r²SCAN+rVV10": 873.0, "optB88-vdW": 673.0}, {"member": "Mo(C6H6)2", "note": "No temperature can be given in RPBE. With shared crowding, 723 K. The precursor's carbon has no sink in the model's main runs, so any that stays shuts the face, and limits the growth by assumption. A lack of deposition by the precursor alone, or a window's upper end, is therefore no sign that it's stable. In the other limit, if its carbon can also become graphite with no barrier, which may be too easy, the precursor alone first goes on depositing at 475 °C in rev-vdW-DF2.", "rev-vdW-DF2": 748.0, "r²SCAN+rVV10": 823.0, "optB88-vdW": 748.0}, {"member": "Mo(CO)6", "note": "No temperature can be given in RPBE. Any metal from the precursor by itself grows at this compound face's rates, though it would soon cover the face, so such growth may be false. The precursor's carbon has no sink in the model's main runs, so any that stays shuts the face, and limits the growth by assumption. A lack of deposition by the precursor alone, or a window's upper end, is therefore no sign that it's stable. In the other limit, if its carbon can also become graphite with no barrier, which may be too easy, the precursor alone first goes on depositing at 225 °C in rev-vdW-DF2.", "rev-vdW-DF2": 498.0, "r²SCAN+rVV10": 523.0, "optB88-vdW": 498.0}, {"member": "Mo(N(CH3)2)4", "note": "No temperature can be given in RPBE. Any metal from the precursor by itself grows at this compound face's rates, though it would soon cover the face, so such growth may be false. The precursor's carbon has no sink in the model's main runs, so any that stays shuts the face, and limits the growth by assumption. A lack of deposition by the precursor alone, or a window's upper end, is therefore no sign that it's stable. In the other limit, if its carbon can also become graphite with no barrier, which may be too easy, the precursor alone first goes on depositing at 225 °C in rev-vdW-DF2.", "rev-vdW-DF2": 498.0, "r²SCAN+rVV10": 523.0, "optB88-vdW": 473.0}, {"member": "MoH2Cp2", "note": "No temperature can be given in r²SCAN+rVV10. As the precursor lands, a ligand already lets go of much of its hold on the metal, so its binding includes that, and its first barriers aren't those of the whole molecule. Whether a search finds such a form is partly chance, and can make similar precursors' binding differ by over 2 eV. The precursor's carbon has no sink in the model's main runs, so any that stays shuts the face, and limits the growth by assumption. A lack of deposition by the precursor alone, or a window's upper end, is therefore no sign that it's stable. In the other limit, if its carbon can also become graphite with no barrier, which may be too easy, the precursor alone first goes on depositing at 575 °C in rev-vdW-DF2.", "rev-vdW-DF2": 848.0, "optB88-vdW": 873.0, "RPBE": 823.0}], "agreement": {"all methods but RPBE": {"on_each_member's_sign": {"agree": 5, "disagree": 0}, "on_each_pair's_order": {"agree": 8, "disagree": 1, "too_close_to_tell": 1}}, "all methods": {"on_each_member's_sign": {"agree": 5, "disagree": 0}, "on_each_pair's_order": {"agree": 8, "disagree": 1, "too_close_to_tell": 1}}, "optB88-vdW against rev-vdW-DF2": {"on_each_member's_sign": {"agree": 5, "disagree": 0}, "on_each_pair's_order": {"agree": 9, "disagree": 0, "too_close_to_tell": 1}, "mean_difference": 0.0, "mean_absolute_difference_as_percent_of_the_mean_size": 1.5, "mean_absolute_difference_in_changes_between_members_as_percent_of_their_mean_size": 10.5}, "r²SCAN+rVV10 against rev-vdW-DF2": {"on_each_member's_sign": {"agree": 4, "disagree": 0}, "on_each_pair's_order": {"agree": 4, "disagree": 1, "too_close_to_tell": 1}, "mean_difference": 81.2, "mean_absolute_difference_as_percent_of_the_mean_size": 13.4, "mean_absolute_difference_in_changes_between_members_as_percent_of_their_mean_size": 62.2}}}, {"quantity": "the width of the film's window of self-limited growth up to 400 °C, in K (25 for each temperature in it)", "methods_and_checks": ["Our own mean-field simulations of thermal ALD on one face of the film, every 25 °C from 50 to 650 °C, with rate constants from plane-wave DFT: rev-vdW-DF2's structures and vibrations, and each functional's single points. The model has only the film's own surface and buries free carbon only where a quantity says so, so it can miss the decomposition that ends a real window. It assumes that by-products never return, so that an uphill cycle can run, that a dose of Si or B limits itself, and that just one layer of a compound film can react in a cycle, and mixes freely. It also assumes that H and a co-reactant's own species don't crowd the precursor's, though in DFT's layers they do. Many windows rest on that, so a note gives rev-vdW-DF2's value with shared crowding where it differs. Each cycle has its own list of steps, whose choice can change a carbon-bearing precursor's growth hundreds of times, and decide whether there is any. A full layer can jam, since a step's products need their whole size in it, which can give a false lack of growth. Growth can be very sensitive to those sizes: making one residue 7% smaller cut one cycle's a hundredfold, and giving fragments that differ only in H their own sizes, in place of one, moved some onsets by over 200 K, in several functionals alike. Growth counts as the film's where it's near its composition, the precursor doesn't go on depositing with its residues, and no one foreign solid stays favoured, with over one atom a nm² of its foreign elements on the face, through all the doses (in unlimited growth, the precursor's) of the last cycle, or of most of the last ones where they swing. One usually is after some dose, so a real film may be impure. Growth doesn't count as self-limited where a longer dose of the precursor, or of a co-reactant with Al or Zn, was found to raise the deposit steeply, to several layers. All four functionals put every checked deposition from a halide, a carbonyl or RuO4 too far uphill, by about half of its enthalpy's mean size, so a lack of growth, or etching, may be false even where they agree. This model missed our pass mark against published processes (70% of each outcome right, and temperatures within 50 K, better than guessing their median and 75% in order). So did an earlier version, whose cases guided its changes. It ran at its own doses, on flat faces, and is fitted to no case, but wasn't built blind to any. Growth counted, self-limited or not, at any temperature that the paper tried, unless one foreign solid stayed favoured. The figures are rev-vdW-DF2's. Its new cases are too few for a pass. Of 6 processes that grew the metal, it grew it in 3, but all of those are just old cases with one more dose. In 6 that grew an oxide or a nitride, it grew no metal, but nothing else either. For 7 precursors, its temperatures of decomposition were a mean 219 K from the published ones (42% of the absolute temperature; +162 K with its sign), or 120 K (23%; +40 K) if their carbon can become graphite, against 85 K for guessing their median. Many of the published ones are only upper bounds, and one is disputed. On the old cases, which are no test of the changes, it grew the metal in 19 of the 24 that did (RPBE in 4, and rev-vdW-DF2 in 2 if every adsorbate crowds every other), and wrongly in 3 of the 11 that didn't. It was off by 78 K (16%; +58 K) in 18 lowest reported temperatures of growth, against 47 K for guessing, and by 267 K (50%; +255 K) in 8 of decomposition, or 126 K (24%; +37 K) with graphite, against 86 K. Temperatures outside 50 to 650 °C count as those ends, and without graphite 9 of the 15 precursors didn't decompose below 650 °C. Most of the processes that grew the metal burn the ligands of Ru, Rh or Ir, and none confirms the model's growth from a chloride, or of a silicide or an aluminide. The model also missed our pass mark on published processes for Co, Cu, Ni, Pt, W and four nitrides, with no silicide or aluminide among them. They were listed beforehand, but the model was then changed after runs on closely related cycles, and a few weren't calculated. In rev-vdW-DF2 it grew the metal in 13 of 15 that did (7 if every adsorbate crowds every other, and 4 in RPBE), though two of those were only a Cu precursor's own decomposition. The count stayed at 13 until more of nitrogen's steps were added, which made it 14, but that came after these results had been seen, so the gain is no test. It grew the metal in just 2 of 12 more that had been set aside as poorer tests. It grew a conducting nitride in 2 of 10 that did, and only from 450 °C. Of 28 that gave an oxide, another nitride or nothing, it wrongly grew the conductor in 11 (4 with that crowding), and nothing in 14. With O₂ or O₃ as the only co-reactant, all 12 processes of Co, Cu, Ni and W really gave oxides, but it gave the metal in 7. It was off by a mean 122 K (23% of the absolute temperature; +89 K with its sign) in 11 lowest reported temperatures of growth, most of all on the nitrides, against 79 K for guessing their median. In 11 temperatures of decomposition, many only bounds and none on Cu or Ni, it was off by 264 K (51%; +264 K), or 135 K (26%; +84 K) with graphite, against 66 K. Those figures count as 650 °C the 2 that didn't grow below that, and the 7 that didn't decompose (1 with graphite)."], "members": [{"member": "Mo((CH3)3CN)2(N(CH3)2)2", "note": "Any metal from the precursor by itself grows at this compound face's rates, though it would soon cover the face, so such growth may be false. The precursor's carbon has no sink in the model's main runs, so any that stays shuts the face, and limits the growth by assumption. A lack of deposition by the precursor alone, or a window's upper end, is therefore no sign that it's stable. In the other limit, if its carbon can also become graphite with no barrier, which may be too easy, the precursor alone first goes on depositing at 400 °C in rev-vdW-DF2. Near or below the simulated amounts of N*, DFT's layers rebuild the face or react, so their saturation is unsure, and a real face may go on reacting.", "rev-vdW-DF2": 0.0, "r²SCAN+rVV10": 0.0, "optB88-vdW": 0.0, "RPBE": 0.0}, {"member": "Mo(C6H6)2", "note": "The precursor's carbon has no sink in the model's main runs, so any that stays shuts the face, and limits the growth by assumption. A lack of deposition by the precursor alone, or a window's upper end, is therefore no sign that it's stable. In the other limit, if its carbon can also become graphite with no barrier, which may be too easy, the precursor alone first goes on depositing at 475 °C in rev-vdW-DF2.", "rev-vdW-DF2": 0.0, "r²SCAN+rVV10": 0.0, "optB88-vdW": 0.0, "RPBE": 0.0}, {"member": "Mo(CO)6", "note": "Any metal from the precursor by itself grows at this compound face's rates, though it would soon cover the face, so such growth may be false. The precursor's carbon has no sink in the model's main runs, so any that stays shuts the face, and limits the growth by assumption. A lack of deposition by the precursor alone, or a window's upper end, is therefore no sign that it's stable. In the other limit, if its carbon can also become graphite with no barrier, which may be too easy, the precursor alone first goes on depositing at 225 °C in rev-vdW-DF2.", "rev-vdW-DF2": 0.0, "r²SCAN+rVV10": 0.0, "optB88-vdW": 0.0, "RPBE": 0.0}, {"member": "Mo(N(CH3)2)4", "note": "Any metal from the precursor by itself grows at this compound face's rates, though it would soon cover the face, so such growth may be false. The precursor's carbon has no sink in the model's main runs, so any that stays shuts the face, and limits the growth by assumption. A lack of deposition by the precursor alone, or a window's upper end, is therefore no sign that it's stable. In the other limit, if its carbon can also become graphite with no barrier, which may be too easy, the precursor alone first goes on depositing at 225 °C in rev-vdW-DF2. Growth counts as self-limited at 375 °C in r²SCAN+rVV10, though it's unlimited at a lower temperature. Only thresholds tell the two apart, so it may still rise in step with the dose.", "rev-vdW-DF2": 0.0, "r²SCAN+rVV10": 0.0, "optB88-vdW": 0.0, "RPBE": 0.0}, {"member": "Mo(PF3)6", "rev-vdW-DF2": 0.0, "r²SCAN+rVV10": 0.0, "optB88-vdW": 0.0, "RPBE": 0.0}, {"member": "MoBr4", "note": "With shared crowding, 0 K. Any metal from the precursor by itself grows at this compound face's rates, though it would soon cover the face, so such growth may be false. MoBr3 leaves as fast as its vapour pressure in the model allows at 350 to 400 °C in rev-vdW-DF2; 400 to 500 °C in r²SCAN+rVV10; 375 to 450 °C in optB88-vdW. That rate is an upper bound, and the pressure can be several powers of ten off, so any etching, onset or end of growth there is unsure. In rev-vdW-DF2 at 375 to 400 °C a dose converts or removes nearly all of the main solid in the one layer within reach, so with a deeper reach it might go on."}, {"member": "MoCl4", "note": "With shared crowding, 0 K. MoCl3 leaves as fast as its vapour pressure in the model allows at 350 to 375 °C in rev-vdW-DF2; 350 to 450 °C in r²SCAN+rVV10; 375 °C in optB88-vdW. That rate is an upper bound, and the pressure can be several powers of ten off, so any etching, onset or end of growth there is unsure. In rev-vdW-DF2 at 300 to 400 °C a dose converts or removes nearly all of the main solid in the one layer within reach, so with a deeper reach it might go on."}, {"member": "MoCl5", "note": "With shared crowding, 25 K. MoCl4 leaves as fast as its vapour pressure in the model allows at 75 °C in optB88-vdW. That rate is an upper bound, and the pressure can be several powers of ten off, so any etching, onset or end of growth there is unsure. Up to 400 °C the film is etched as MoCl4 in only some functionals (375 to 400 °C in RPBE), so that may be their error.", "rev-vdW-DF2": 0.0, "r²SCAN+rVV10": 0.0, "optB88-vdW": 0.0, "RPBE": 0.0}, {"member": "MoF5", "note": "Any metal from the precursor by itself grows at this compound face's rates, though it would soon cover the face, so such growth may be false. That rate is an upper bound, and the pressure can be several powers of ten off, so any etching, onset or end of growth there is unsure. In rev-vdW-DF2 at 175 to 400 °C a dose converts or removes nearly all of the main solid in the one layer within reach, so with a deeper reach it might go on.", "rev-vdW-DF2": 0.0, "r²SCAN+rVV10": 0.0, "optB88-vdW": 0.0, "RPBE": 0.0}, {"member": "MoF6", "note": "That rate is an upper bound, and the pressure can be several powers of ten off, so any etching, onset or end of growth there is unsure. At 175 °C in RPBE the cycles don't settle, but swing, and their mean is given. Such swings need the model's uniform layer, and may not be real. In rev-vdW-DF2 at 200 to 400 °C a dose converts or removes nearly all of the main solid in the one layer within reach, so with a deeper reach it might go on. Near or below the simulated amounts of F*, DFT's layers rebuild the face or react, so their saturation is unsure, and a real face may go on reacting.", "rev-vdW-DF2": 0.0, "r²SCAN+rVV10": 0.0, "optB88-vdW": 0.0, "RPBE": 0.0}, {"member": "MoH2Cp2", "note": "As the precursor lands, a ligand already lets go of much of its hold on the metal, so its binding includes that, and its first barriers aren't those of the whole molecule. Whether a search finds such a form is partly chance, and can make similar precursors' binding differ by over 2 eV. The precursor's carbon has no sink in the model's main runs, so any that stays shuts the face, and limits the growth by assumption. A lack of deposition by the precursor alone, or a window's upper end, is therefore no sign that it's stable. In the other limit, if its carbon can also become graphite with no barrier, which may be too easy, the precursor alone first goes on depositing at 575 °C in rev-vdW-DF2.", "rev-vdW-DF2": 0.0, "r²SCAN+rVV10": 0.0, "optB88-vdW": 0.0, "RPBE": 0.0}, {"member": "MoI4", "note": "With shared crowding, 0 K. Any metal from the precursor by itself grows at this compound face's rates, though it would soon cover the face, so such growth may be false. MoI3 leaves as fast as its vapour pressure in the model allows at 400 to 500 °C in rev-vdW-DF2; 425 to 575 °C in r²SCAN+rVV10; 425 to 525 °C in optB88-vdW. That rate is an upper bound, and the pressure can be several powers of ten off, so any etching, onset or end of growth there is unsure. In rev-vdW-DF2 MoI4's dose is over 10,000 times its vapour pressure at 50 to 75 °C, so it would probably just condense there. The model doesn't let it, so any growth there may be false."}, {"member": "MoO2Br2", "note": "MoO2Br or SiO leaves as fast as its vapour pressure in the model allows at 550 to 650 °C in rev-vdW-DF2; 500 and 550 to 650 °C in optB88-vdW; 425 to 550 °C in RPBE. That rate is an upper bound, and the pressure can be several powers of ten off, so any etching, onset or end of growth there is unsure.", "rev-vdW-DF2": 0.0, "r²SCAN+rVV10": 0.0, "optB88-vdW": 0.0, "RPBE": 0.0}, {"member": "MoO2Cl2", "note": "SiO leaves as fast as its vapour pressure in the model allows at 550 to 650 °C in rev-vdW-DF2; 550 to 650 °C in optB88-vdW; 425 to 550 °C in RPBE. That rate is an upper bound, and the pressure can be several powers of ten off, so any etching, onset or end of growth there is unsure. At 375 °C in RPBE the cycles don't settle, but swing, and their mean is given. Such swings need the model's uniform layer, and may not be real.", "rev-vdW-DF2": 0.0, "r²SCAN+rVV10": 0.0, "optB88-vdW": 0.0, "RPBE": 0.0}, {"member": "MoOCl4", "note": "With shared crowding, 0 K. At 400 °C rev-vdW-DF2 favours solid MoO2 after MoOCl4, by 0.55 eV an atom; and SiO2 after SiH3N(CH3)2, by 1.14 eV an atom. The model keeps such atoms on top, for another dose to remove, so a real film may be less pure, or that solid. MoOCl3 or SiO leaves as fast as its vapour pressure in the model allows at 550 to 650 °C in rev-vdW-DF2; 50 and 550 to 650 °C in optB88-vdW; 425 to 525 °C in RPBE. That rate is an upper bound, and the pressure can be several powers of ten off, so any etching, onset or end of growth there is unsure. At 350 °C in rev-vdW-DF2; 400 °C in optB88-vdW the cycles don't settle, but swing, and their mean is given. Such swings need the model's uniform layer, and may not be real. Up to 400 °C the film is etched as MoOCl3 in only some functionals (325 to 400 °C in RPBE), so that may be their error. In rev-vdW-DF2 at 350 to 400 °C a dose converts or removes nearly all of the main solid in the one layer within reach, so with a deeper reach it might go on.", "r²SCAN+rVV10": 0.0, "optB88-vdW": 0.0, "RPBE": 0.0}]}]}